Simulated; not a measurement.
{"material": "R-3 BiI₃(0001) on Pnnm InS(010)", "family": "junctions of semiconductors and insulators", "design": {"substrate": "InS", "film": "BiI3", "fit": 1}, "method": "One abrupt interface between two stoichiometric slabs in vacuum, at 0 K, with the film strained to the substrate. Indices are on the axes of each space group's standard setting. Each crystal was relaxed beforehand in r²SCAN+rVV10 in VASP. The learned potential PET-MAD ranked its faces and endings, and with D3 chose the arrangement, and but for magnetic metals and some other magnets set the film's thinning and inner displacements and each slab's far face, which DFT holds as they are. r²SCAN+rVV10 in our DFT code (PAW, 480 eV, dipole correction) relaxed up to 6 Å on each side of the interface, and the same atoms of each slab alone, for up to three pairs of endings. The values are those of the pair with the highest work of separation less the cost of its two cuts, which is the potential's less what the bare slabs gain in DFT. Band edges are those of the unstrained bulk crystals in HSE06, plus any spin–orbit shift, lined up by the atoms' potentials in each slab's middle, and followed to the interface along any field there. The spin–orbit shifts of BiI₃ are HSE06's own, on that build. They're how far the whole zone's edges move, against the mean potential, when the coupling is turned on. The spin–orbit shifts of InS are from r²SCAN in VASP.", "check_against_measurements": {"summary": "The valence offsets were compared with published measurements on 103 pairs, whatever face was measured, and the conduction offsets on 40, many of them derived from measured gaps. They were 0.91 and 0.93 eV off (root mean square). Half of the valence offsets were within 0.38 eV, but 19 missed by over 1 eV, and the worst by 3.9 eV. Sorted afterwards, those with a face that is said to be made neutral by a partly filled plane, or with a warning of a field, did no better than predicting no change, and those with a gap of over 6 eV were about 1.2 eV off. The work and the dipole are unchecked. About a fifth of the library was added after this comparison: most of its magnets, ordered alloys and semimetals, every crystal of over 24 atoms, and those with Pr, Nd or a noble gas.", "properties": {"valence offset": {"bar": "missed, with a mean error in a change of 0.92 eV, against a bar of 0.35 and 1.76 for predicting no change", "least_change_taken_as_resolved": "0.95 eV"}, "conduction offset": {"bar": "missed, with a mean error in a change of 0.70 eV, against a bar of 0.35 and 1.42 for predicting no change", "least_change_taken_as_resolved": "0.95 eV"}}}, "known_limit": "Our DFT code often warns that a k-mesh, which is shifted off Γ, lacks the crystal's symmetry. For 107 bulk crystals with that warning, the HSE06 gaps were within 0.1 eV of VASP's. Its effect on the slabs is untested.", "warnings": ["Nothing tests how far the two crystals would react in time, or whether this interface could be grown. Other faces, endings or oxygen contents can give very different values."], "caution": "Some of these results are doubtful; see the notes after them.", "substrate": {"formula": "InS", "space_group": "Pnnm", "lattice_lengths_A": [4.488, 10.7, 3.954], "face": "(010)", "cells_in_the_ending": 1, "outer_planes_before_relaxing": "S, In at 0.4 Å, In at 2.9 Å", "on_the_relaxed_bare_face": "each element's outermost atom lies at a depth of 0.0 Å for S and 1.0 Å for In", "hse06_gap_eV": 1.83, "r2scan_rvv10_gap_without_spin_orbit_coupling_eV": 1.48, "spin_orbit_coupling_included": true, "bare_ionisation_energy_eV": 6.86, "bare_electron_affinity_eV": 5.03}, "film": {"formula": "BiI3", "space_group": "R-3", "lattice_lengths_A": [7.559, 7.559, 20.903], "face": "(0001)", "cells_in_the_ending": 1, "outer_planes_before_relaxing": "I₃, Bi₂ at 1.8 Å", "on_the_relaxed_bare_face": "each element's outermost atom lies at a depth of 0.0 Å for I and 1.8 Å for Bi", "note": "The lattice lengths are the unstrained crystal's, and the bare levels the strained film's.", "hse06_gap_eV": 1.8, "r2scan_rvv10_gap_without_spin_orbit_coupling_eV": 2.73, "spin_orbit_coupling_included": true, "bare_ionisation_energy_eV": 6.67, "bare_electron_affinity_eV": 4.87}, "fit": "2 cells of BiI₃(0001) on 6 of InS(010), with [1-210] along [001], in 106.5 Å² and 168 atoms; the film is strained by +4.6% and +2.8% in the plane and −2.6% along its normal", "values": {"valence_offset_eV": -0.08, "conduction_offset_eV": -0.12, "work_of_separation_J_per_m2": 0.12, "shortest_distance_across_A": 3.62, "interface_dipole_eV": -0.27, "alignment": "between types I and II, as the two valence edges are nearly level"}, "standard_errors": {}, "definitions": {"valence_offset_eV": "The film's valence edge less the substrate's.", "conduction_offset_eV": "The film's conduction edge less the substrate's.", "work_of_separation_J_per_m2": "The energy to part the interface into two relaxed slabs, with the film still strained.", "shortest_distance_across_A": "The shortest distance between an atom of the substrate and one of the film.", "interface_dipole_eV": "How far joining raises the film's levels against the substrate's, from where a common vacuum level puts them."}, "search": ["the learned potential PET-MAD, with D3's dispersion, relaxed 32 placings, and has a work of separation of 0.11 J/m² for this one", "InS ends, before relaxing and in one cell of its face, in S, In at 0.4 Å, In at 2.9 Å", "BiI₃ ends, before relaxing and in one cell of its face, in I₃, Bi₂ at 1.8 Å"], "other_endings": [], "bonding": "shortest distance across 3.62 Å (I–S, the film's atom first); contacts within 1.17 times their covalent radii and 0.7 Å of both atoms' shortest: none", "structure": {"cell_A": [[7.909, 0.0, 0.0], [0.0, 13.463, 0.0], [0.0, 0.0, 60.48]], "symbols": "S In In S S In In S S In In S S In In S S In In S S In In S S In In S S In In S S In In S S In In S S In In S S In In S S In In S S In In S S In In S S In In S S In In S S In In S S In In S S In In S S In In S S In In S S In In S S In In S S In In S S In In S S In In S S In In S S In In S S In In S I I I Bi Bi I I I I I I Bi Bi I I I I I I Bi Bi I I I I I I Bi Bi I I I I I I Bi Bi I I I I I I Bi Bi I I I", "substrate_atoms": 120, "positions_from_the_learned_potential_A": [[1.96, 1.84, 7.44], [7.89, 0.79, 8.42], [0.0, 3.92, 10.85], [1.98, 2.33, 11.19], [0.0, 0.08, 13.28], [1.98, 1.68, 13.64], [1.98, 2.8, 16.19], [0.0, 4.4, 16.55], [1.98, 2.16, 18.63], [0.0, 0.56, 18.99], [0.0, 3.93, 21.54], [1.98, 2.33, 21.9], [0.0, 0.08, 23.98], [1.98, 1.68, 24.34], [1.98, 2.8, 26.89], [0.0, 4.4, 27.25], [2.0, 2.15, 29.35], [0.02, 0.55, 29.69], [7.6, 3.64, 32.08], [1.67, 2.6, 33.08], [1.96, 6.33, 7.44], [7.89, 5.27, 8.42], [0.0, 8.41, 10.85], [1.98, 6.82, 11.19], [0.0, 4.57, 13.28], [1.98, 6.17, 13.64], [1.98, 7.29, 16.19], [0.0, 8.89, 16.55], [1.98, 6.65, 18.63], [0.0, 5.05, 18.99], [0.0, 8.42, 21.54], [1.98, 6.82, 21.9], [0.0, 4.57, 23.98], [1.98, 6.17, 24.34], [1.98, 7.29, 26.89], [0.0, 8.89, 27.25], [1.95, 6.64, 29.35], [7.88, 5.04, 29.7], [7.87, 8.17, 32.11], [1.94, 7.05, 33.02], [1.96, 10.81, 7.44], [7.89, 9.76, 8.42], [0.0, 12.9, 10.85], [1.98, 11.3, 11.19], [0.0, 9.06, 13.28], [1.98, 10.66, 13.64], [1.98, 11.78, 16.19], [0.0, 13.38, 16.55], [1.98, 11.13, 18.63], [0.0, 9.54, 18.99], [0.0, 12.9, 21.54], [1.98, 11.3, 21.9], [0.0, 9.06, 23.98], [1.98, 10.66, 24.34], [1.98, 11.78, 26.89], [0.0, 13.38, 27.25], [1.98, 11.12, 29.35], [0.01, 9.53, 29.7], [0.28, 12.69, 32.11], [2.24, 11.6, 33.06], [5.92, 1.84, 7.44], [3.94, 0.79, 8.42], [3.96, 3.92, 10.85], [5.93, 2.33, 11.19], [3.95, 0.08, 13.28], [5.93, 1.68, 13.64], [5.93, 2.8, 16.19], [3.95, 4.4, 16.55], [5.93, 2.16, 18.63], [3.95, 0.56, 18.99], [3.95, 3.93, 21.54], [5.93, 2.33, 21.9], [3.95, 0.08, 23.98], [5.93, 1.68, 24.34], [5.93, 2.8, 26.89], [3.95, 4.4, 27.25], [5.96, 2.15, 29.35], [3.98, 0.55, 29.69], [3.64, 3.64, 32.08], [5.63, 2.54, 33.02], [5.92, 6.33, 7.44], [3.94, 5.27, 8.42], [3.96, 8.41, 10.85], [5.93, 6.82, 11.19], [3.95, 4.57, 13.28], [5.93, 6.17, 13.64], [5.93, 7.29, 16.19], [3.95, 8.89, 16.55], [5.93, 6.65, 18.63], [3.95, 5.05, 18.99], [3.95, 8.42, 21.54], [5.93, 6.82, 21.9], [3.95, 4.57, 23.98], [5.93, 6.17, 24.34], [5.93, 7.29, 26.89], [3.95, 8.89, 27.25], [5.9, 6.64, 29.35], [3.92, 5.04, 29.69], [3.92, 8.17, 32.11], [5.9, 7.08, 33.07], [5.92, 10.81, 7.44], [3.94, 9.76, 8.42], [3.96, 12.9, 10.85], [5.93, 11.3, 11.19], [3.95, 9.06, 13.28], [5.93, 10.66, 13.64], [5.93, 11.78, 16.19], [3.95, 13.38, 16.55], [5.93, 11.13, 18.63], [3.95, 9.54, 18.99], [3.95, 12.9, 21.54], [5.93, 11.3, 21.9], [3.95, 9.06, 23.98], [5.93, 10.66, 24.34], [5.93, 11.78, 26.89], [3.95, 13.38, 27.25], [5.94, 11.12, 29.35], [3.96, 9.53, 29.7], [4.23, 12.71, 32.13], [6.2, 11.62, 33.06], [2.75, 10.52, 53.04], [2.59, 1.44, 53.04], [6.74, 12.61, 53.03], [1.38, 3.72, 51.29], [1.39, 12.67, 51.28], [3.98, 12.6, 49.53], [0.17, 1.48, 49.53], [7.89, 10.49, 49.54], [6.65, 12.76, 46.29], [6.54, 3.68, 46.3], [2.75, 1.42, 46.29], [1.35, 12.7, 44.55], [5.31, 1.46, 44.54], [0.01, 1.39, 42.8], [0.11, 10.47, 42.8], [3.91, 12.73, 42.8], [2.69, 1.56, 39.63], [6.5, 12.66, 39.57], [6.69, 3.67, 39.64], [5.29, 1.52, 37.89], [1.32, 3.69, 37.87], [3.92, 3.74, 36.18], [4.01, 12.81, 36.12], [7.82, 1.49, 36.13], [6.71, 3.79, 53.04], [6.55, 8.17, 53.04], [2.79, 5.88, 53.03], [5.34, 10.45, 51.29], [5.34, 5.94, 51.28], [0.03, 5.87, 49.53], [4.13, 8.21, 49.53], [3.94, 3.76, 49.54], [2.7, 6.03, 46.29], [2.58, 10.42, 46.3], [6.7, 8.16, 46.29], [5.31, 5.97, 44.55], [1.35, 8.19, 44.54], [3.96, 8.12, 42.8], [4.07, 3.74, 42.8], [7.87, 5.99, 42.8], [6.6, 8.3, 39.51], [2.51, 5.96, 39.59], [2.7, 10.38, 39.5], [1.29, 8.19, 37.77], [5.26, 10.46, 37.77], [7.84, 10.26, 35.95], [0.03, 5.88, 36.08], [3.85, 8.33, 36.03]], "relaxed_positions_A": [[1.96, 1.84, 7.44], [7.89, 0.79, 8.42], [0.0, 3.92, 10.85], [1.98, 2.33, 11.19], [0.0, 0.08, 13.28], [1.98, 1.68, 13.64], [1.98, 2.8, 16.19], [0.0, 4.4, 16.55], [1.98, 2.16, 18.63], [0.0, 0.56, 18.99], [0.0, 3.93, 21.54], [1.98, 2.33, 21.9], [0.0, 0.08, 23.98], [1.98, 1.68, 24.34], [1.98, 2.8, 26.89], [0.0, 4.4, 27.25], [2.0, 2.16, 29.34], [0.03, 0.56, 29.68], [7.62, 3.59, 32.04], [1.69, 2.56, 33.05], [1.96, 6.33, 7.44], [7.89, 5.27, 8.42], [0.0, 8.41, 10.85], [1.98, 6.82, 11.19], [0.0, 4.57, 13.28], [1.98, 6.17, 13.64], [1.98, 7.29, 16.19], [0.0, 8.89, 16.55], [1.98, 6.65, 18.63], [0.0, 5.05, 18.99], [0.0, 8.42, 21.54], [1.98, 6.82, 21.9], [0.0, 4.57, 23.98], [1.98, 6.17, 24.34], [1.98, 7.29, 26.89], [0.0, 8.89, 27.25], [1.94, 6.65, 29.34], [7.87, 5.05, 29.69], [7.88, 8.12, 32.08], [1.96, 7.04, 33.02], [1.96, 10.81, 7.44], [7.89, 9.76, 8.42], [0.0, 12.9, 10.85], [1.98, 11.3, 11.19], [0.0, 9.06, 13.28], [1.98, 10.66, 13.64], [1.98, 11.78, 16.19], [0.0, 13.38, 16.55], [1.98, 11.13, 18.63], [0.0, 9.54, 18.99], [0.0, 12.9, 21.54], [1.98, 11.3, 21.9], [0.0, 9.06, 23.98], [1.98, 10.66, 24.34], [1.98, 11.78, 26.89], [0.0, 13.38, 27.25], [1.98, 11.13, 29.35], [-0.0, 9.54, 29.69], [0.26, 12.65, 32.08], [2.22, 11.6, 33.07], [5.92, 1.84, 7.44], [3.94, 0.79, 8.42], [3.96, 3.92, 10.85], [5.93, 2.33, 11.19], [3.95, 0.08, 13.28], [5.93, 1.68, 13.64], [5.93, 2.8, 16.19], [3.95, 4.4, 16.55], [5.93, 2.16, 18.63], [3.95, 0.56, 18.99], [3.95, 3.93, 21.54], [5.93, 2.33, 21.9], [3.95, 0.08, 23.98], [5.93, 1.68, 24.34], [5.93, 2.8, 26.89], [3.95, 4.4, 27.25], [5.96, 2.15, 29.34], [3.98, 0.55, 29.69], [3.66, 3.6, 32.04], [5.64, 2.53, 33.02], [5.92, 6.33, 7.44], [3.94, 5.27, 8.42], [3.96, 8.41, 10.85], [5.93, 6.82, 11.19], [3.95, 4.57, 13.28], [5.93, 6.17, 13.64], [5.93, 7.29, 16.19], [3.95, 8.89, 16.55], [5.93, 6.65, 18.63], [3.95, 5.05, 18.99], [3.95, 8.42, 21.54], [5.93, 6.82, 21.9], [3.95, 4.57, 23.98], [5.93, 6.17, 24.34], [5.93, 7.29, 26.89], [3.95, 8.89, 27.25], [5.9, 6.65, 29.35], [3.92, 5.05, 29.69], [3.93, 8.12, 32.07], [5.91, 7.08, 33.07], [5.92, 10.81, 7.44], [3.94, 9.76, 8.42], [3.96, 12.9, 10.85], [5.93, 11.3, 11.19], [3.95, 9.06, 13.28], [5.93, 10.66, 13.64], [5.93, 11.78, 16.19], [3.95, 13.38, 16.55], [5.93, 11.13, 18.63], [3.95, 9.54, 18.99], [3.95, 12.9, 21.54], [5.93, 11.3, 21.9], [3.95, 9.06, 23.98], [5.93, 10.66, 24.34], [5.93, 11.78, 26.89], [3.95, 13.38, 27.25], [5.94, 11.14, 29.35], [3.96, 9.54, 29.69], [4.21, 12.67, 32.1], [6.18, 11.61, 33.05], [2.76, 10.53, 53.11], [2.6, 1.45, 53.12], [6.75, 12.62, 53.11], [1.39, 3.73, 51.37], [1.39, 12.68, 51.36], [3.98, 12.61, 49.61], [0.18, 1.49, 49.61], [7.89, 10.5, 49.62], [6.66, 12.77, 46.37], [6.54, 3.69, 46.37], [2.75, 1.43, 46.37], [1.36, 12.7, 44.63], [5.31, 1.46, 44.61], [0.01, 1.4, 42.88], [0.12, 10.48, 42.87], [3.91, 12.73, 42.88], [2.69, 1.56, 39.65], [6.48, 12.67, 39.59], [6.69, 3.67, 39.66], [5.29, 1.52, 37.89], [1.33, 3.69, 37.88], [3.92, 3.73, 36.18], [4.0, 12.81, 36.13], [7.83, 1.49, 36.15], [6.71, 3.79, 53.11], [6.55, 8.18, 53.12], [2.79, 5.89, 53.11], [5.34, 10.46, 51.37], [5.35, 5.94, 51.36], [0.03, 5.88, 49.61], [4.13, 8.22, 49.61], [3.94, 3.77, 49.62], [2.7, 6.04, 46.37], [2.59, 10.42, 46.37], [6.7, 8.16, 46.37], [5.31, 5.97, 44.63], [1.35, 8.2, 44.61], [3.96, 8.13, 42.88], [4.07, 3.75, 42.87], [7.87, 6.0, 42.88], [6.61, 8.31, 39.54], [2.51, 5.96, 39.6], [2.69, 10.37, 39.52], [1.28, 8.19, 37.78], [5.25, 10.47, 37.79], [7.83, 10.25, 35.97], [0.05, 5.89, 36.11], [3.85, 8.34, 36.03]], "largest_force_eV_per_A": 0.029}, "notes_on_the_results": {"warnings": ["Alone, the slab of InS has rearranged, moving an atom of S by 2.0 Å. Its bare levels are that slab's, and the work is measured against it.", "The comparison with measurements had no search of the whole zone, and took every spin–orbit shift from r²SCAN, so it doesn't test how the edges of InS and BiI₃ are found here."]}, "run_times": ["structure search with the learned potential PET-MAD and D3 (168 atoms): 286 s on 16 vCPUs (AMD EPYC).", "r²SCAN+rVV10 potentials and edges of a bulk crystal in our DFT code, 2 runs (8 atoms): 7 to 10 s each on 16 vCPUs (AMD EPYC, Intel Xeon).", "HSE06 band edges of a bulk crystal in our DFT code, 2 runs (8 atoms): 8 to 22 s each on 16 vCPUs (AMD EPYC).", "r²SCAN+rVV10 relaxation of a slab in our DFT code, 3 runs (48 to 168 atoms): 72 to 497 s each on 16 vCPUs (Intel Xeon).", "r²SCAN+rVV10 single point of a slab in our DFT code, 3 runs (48 to 168 atoms): 50 to 390 s each on 16 vCPUs (AMD EPYC).", "HSE06 band edges of InS, at listed points and over the zone, in our DFT code (8 atoms): 11 s on 16 vCPUs (AMD EPYC).", "HSE06 band edges of BiI₃, at listed points and over the zone, in our DFT code (8 atoms): 42 s on 16 vCPUs (AMD EPYC).", "HSE06 band edges of BiI₃ over the zone, without and with spin–orbit coupling, each started from r²SCAN, in our DFT code (8 atoms): 558 s on 16 vCPUs (Intel Xeon)."]}